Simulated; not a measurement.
{"series": "The wires of Ni2Al3 (D513) along [10-10]", "what_changes": "the diameter, and with it the cross-section's shape and any surplus element", "about": "These values are gathered from the members' own records, and the series may have further members that aren't given here. A pair of members is compared in the methods that have both. The methods disagree on it if two put it in opposite orders, each by more than any stated margin, and it's otherwise too close to tell if one is within that margin. Signs are counted likewise. A percentage is null where the mean size is within the margin. Agreement between methods doesn't show that they're right.", "quantities": [{"quantity": "the ballistic conductance per area along [10-10], in 1/(fΩ m²)", "methods_and_checks": ["Plane-wave DFT in VASP, for perfect, free-standing cuts through the crystal, relaxed in r²SCAN in their shortest repeat, and scaled to each other method's lattice. Sizes are nominal. The ballistic conductance counts the open channels at 300 K, and isn't a resistivity. It hasn't been checked against measurements."], "members": [{"member": "0.47 nm, of Al5Ni4", "note": "An atom moved by 1.4 Å from the ideal cut, so this has partly rebuilt itself, and may no longer have the named faces or the crystal's packing. It has moments in r²SCAN, unlike the bulk in these runs. r²SCAN tends to overestimate a metal's moments, so they may be too large or spurious. The methods differ by over half on the largest moment, which is part of their spread. Its moments gain only 9 meV, on few k-points, and weren't checked on denser ones, which removed some such gains in other wires. In r²SCAN the conductance changes by over half within 0.1 eV of the chemical potential, so a small error in the levels would move it much.", "r²SCAN": 0.704, "PBEsol": 1.39, "RPBE": 1.46}, {"member": "0.61 nm, of Al9Ni6", "note": "In PBEsol and RPBE the conductance changes by over half within 0.1 eV of the chemical potential, so a small error in the levels would move it much.", "r²SCAN": 0.545, "PBEsol": 0.571, "RPBE": 0.556}, {"member": "0.74 nm, of Al14Ni8", "note": "An atom moved by 1.9 Å from the ideal cut, so this has partly rebuilt itself, and may no longer have the named faces or the crystal's packing. One of PBEsol's two first relaxations ran out of steps, and might have ended lower. In r²SCAN, PBEsol and RPBE it has a gap, so only thermal carriers conduct, and their number is very unsure, as these functionals usually underestimate gaps. The work function is then counted from within that gap.", "r²SCAN": 0.078, "PBEsol": 0.13, "RPBE": 0.128}], "agreement": {"margin": 0.02, "all methods": {"on_each_member's_sign": {"agree": 3, "disagree": 0}, "on_each_pair's_order": {"agree": 3, "disagree": 0}}, "PBEsol against r²SCAN": {"on_each_member's_sign": {"agree": 3, "disagree": 0}, "on_each_pair's_order": {"agree": 3, "disagree": 0}, "mean_difference": 0.255, "mean_absolute_difference_as_percent_of_the_mean_size": 57.6, "mean_absolute_difference_in_changes_between_members_as_percent_of_their_mean_size": 105.4}, "RPBE against r²SCAN": {"on_each_member's_sign": {"agree": 3, "disagree": 0}, "on_each_pair's_order": {"agree": 3, "disagree": 0}, "mean_difference": 0.272, "mean_absolute_difference_as_percent_of_the_mean_size": 61.6, "mean_absolute_difference_in_changes_between_members_as_percent_of_their_mean_size": 119.0}}}, {"quantity": "the excess energy over the bulk and any surplus element, for the nominal surface, in J/m²", "methods_and_checks": ["Plane-wave DFT in VASP, for perfect, free-standing cuts through the crystal, relaxed in r²SCAN in their shortest repeat, and scaled to each other method's lattice. Sizes are nominal. The ballistic conductance counts the open channels at 300 K, and isn't a resistivity. It hasn't been checked against measurements."], "members": [{"member": "0.47 nm, of Al5Ni4", "note": "An atom moved by 1.4 Å from the ideal cut, so this has partly rebuilt itself, and may no longer have the named faces or the crystal's packing. It has moments in r²SCAN, unlike the bulk in these runs. r²SCAN tends to overestimate a metal's moments, so they may be too large or spurious. The methods differ by over half on the largest moment, which is part of their spread. Its moments gain only 9 meV, on few k-points, and weren't checked on denser ones, which removed some such gains in other wires. In r²SCAN the conductance changes by over half within 0.1 eV of the chemical potential, so a small error in the levels would move it much.", "r²SCAN": 2.09, "PBEsol": 2.08, "RPBE": 1.66}, {"member": "0.61 nm, of Al9Ni6", "note": "In PBEsol and RPBE the conductance changes by over half within 0.1 eV of the chemical potential, so a small error in the levels would move it much.", "r²SCAN": 2.12, "PBEsol": 2.12, "RPBE": 1.73}, {"member": "0.74 nm, of Al14Ni8", "note": "An atom moved by 1.9 Å from the ideal cut, so this has partly rebuilt itself, and may no longer have the named faces or the crystal's packing. One of PBEsol's two first relaxations ran out of steps, and might have ended lower. In r²SCAN, PBEsol and RPBE it has a gap, so only thermal carriers conduct, and their number is very unsure, as these functionals usually underestimate gaps. The work function is then counted from within that gap.", "r²SCAN": 1.92, "PBEsol": 1.93, "RPBE": 1.56}], "agreement": {"margin": 0.03, "all methods": {"on_each_member's_sign": {"agree": 3, "disagree": 0}, "on_each_pair's_order": {"agree": 2, "disagree": 0, "too_close_to_tell": 1}}, "PBEsol against r²SCAN": {"on_each_member's_sign": {"agree": 3, "disagree": 0}, "on_each_pair's_order": {"agree": 2, "disagree": 0, "too_close_to_tell": 1}, "mean_difference": 0.0, "mean_absolute_difference_as_percent_of_the_mean_size": 0.3, "mean_absolute_difference_in_changes_between_members_as_percent_of_their_mean_size": 10.0}, "RPBE against r²SCAN": {"on_each_member's_sign": {"agree": 3, "disagree": 0}, "on_each_pair's_order": {"agree": 2, "disagree": 0, "too_close_to_tell": 1}, "mean_difference": -0.393, "mean_absolute_difference_as_percent_of_the_mean_size": 19.2, "mean_absolute_difference_in_changes_between_members_as_percent_of_their_mean_size": 35.0}}}]}